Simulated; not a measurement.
{"subject": "Diffusion of Sn along the Σ3 (112)[1-10] symmetric tilt boundary of Mo (bcc)", "series": ["Solutes and the host's own atoms diffusing along the Σ3 (112)[1-10] symmetric tilt boundary of Mo (bcc), in which the moving element changes", "Diffusion of Sn along grain boundaries of Mo (bcc), in which the boundary changes", "Diffusion of Sn along the Σ3 (112)[1-10] symmetric tilt boundary of metals, in which the host changes"], "method": "Plane-wave PAW r²SCAN, at a cutoff of 450 eV, with no spin–orbit coupling, zero-point energy, tunnelling or entropy. The periodic cell has 120 sites and one defect, 8.9 Å from its images. Its size is fixed, as are the atoms at its second boundary, 12.9 Å away. The perfect crystal's cell has 128 sites, and meshes that are about as dense. A learned potential proposed the defect's forms and the hops between them, some of several atoms at once, within about 4.5 Å of the boundary. An optimiser of ours then relaxed on r²SCAN's forces the forms that might be lowest, and the forms and saddles of the lowest routes, aiming at 0.03 eV/Å, on 6 k-points and with a Gaussian smearing of 0.25 eV. Those runs had no spin. It passed by those of the host's hops that the potential, corrected by the case's DFT results, put about 0.3 eV or more under their route's top. Hops in which atoms pass from site to site in a ring round the cell were left out. Each relaxed hop was traced from end to end, in steps that move no atom by more than about 1 Å, so a short one may have no points but its ends and its top. No frequencies were calculated. Each energy is a single point on 30 k-points, with a search for lower electronic states, extrapolated from a smearing of 0.15 eV. There the program solves a few k-points and interpolates to the rest, and the search's trials take a coarser mesh. The other methods are such single points on r²SCAN's deciding structures, on 30 k-points, scaled to their own volume of Mo: PBEsol (300 eV, lengths × 0.9932) and RPBE (300 eV, lengths × 1.008). Lengths, charges and moments are r²SCAN's. A route is a chain of hops that carries Sn on without end, at least partly along the named direction, and its migration barrier is its highest point over that defect's lowest form. A guest and its vacancy or extra atom travel together, within about half the cell's width, so routes on which they part are left out. Each activation energy counts from the lowest state in its own cell, so where the boundary binds the mover it can have a higher one than the crystal and still carry more. An activation energy adds the cost of forming that defect from the lowest state of Sn in the same cell, with the host's atoms taken from or given to the perfect crystal.", "known_errors": "In random cases without a gap, a second search, twice as hard and on another potential, changed the easiest direction's value by 0.03 eV on average (2% of the mean value), and by over 0.1 eV in 4 of 32, and the other direction's by 0.02 eV on average (1% of the mean value), and by over 0.1 eV in 3 of 32. In tests, mostly of metals' grain boundaries, a new search in a cell of about twice the area changed the easiest direction's value by 0.15 eV on average (8% of the mean value), and by over 0.1 eV in 7 of 12, and the other direction's by 0.13 eV on average (6% of the mean value), and by over 0.1 eV in 3 of 11. One ordered boundary or interface at 0 K isn't a real one, which is more disordered and has many routes.", "lab_check": "This sort missed its lab check, of activation energies in metals. Differences between guests in one metal were off by 0.41 eV, or 148% of their measured size. Differences between metals' self-diffusion were off by 0.50 eV, or 54% of their measured size. Most guests' measurements are of the triple product, which includes segregation, and were compared with the route's top over the guest in the perfect crystal. The median of three of our higher-energy boundaries stood for a polycrystal. Each was taken in its easiest direction, though a real polycrystal needs the harder ones too.", "clean_boundary": {"method": "r²SCAN", "crystal": "bcc", "sigma": 3, "disorientation_deg": 60.0, "energy_J_m2": 0.627, "excess_volume_A": 0.07, "work_of_separation_J_m2": 5.64, "roomiest_hole_radius_A": 1.95, "roomiest_hole_radius_in_the_bulk_A": 1.76, "repeat_in_coincidence_cells": 1, "found_by": "A search of 3,682 trials on interatomic potentials, ranked by the learned PET-MAD, varied the grains' slide, the boundary's number of atoms and its repeat, at the crystal's composition. r²SCAN relaxed the lowest candidates, and this is the lowest of those that ended soundly, or the simplest that ties with it."}, "in_the_perfect_crystal": [{"defect": "Sn on a site", "searched": {"PET-MAD": {"starts": 5, "forms": 1}, "r²SCAN": {"forms": 1}}, "forms": [{"form": "A", "Sn": {"neighbours_A": {"Mo": [2.8, 2.8, 2.8, 2.8, 2.8, 2.8, 2.8, 2.8, 3.14, 3.14, 3.14, 3.14, 3.14, 3.14]}, "next_atom_beyond_those_A": 4.47, "Voronoi_volume_A3": 16.5, "from_the_nearest_Mo_site_A": 0.0, "Bader_charge_e": -0.22}, "over_the_lowest_form_eV": {"r²SCAN": 0.0}}], "lowest_form_over_the_lowest_state_of_Sn_here_eV": {"r²SCAN": 0.0, "PBEsol": 0.0, "RPBE": 0.0}}, {"defect": "Sn in place of Mo, with one Mo vacancy", "searched": {"PET-MAD": {"starts": 25, "forms": 6, "paths": 15}, "r²SCAN": {"forms": 2, "paths": 2}}, "forms": [{"form": "A", "Sn": {"neighbours_A": {"Mo": [2.75, 2.75, 2.75, 2.87, 2.87, 2.87, 3.0, 3.0, 3.0, 3.01, 3.29, 3.29, 3.3]}, "next_atom_beyond_those_A": 4.22, "Voronoi_volume_A3": 18.6, "from_the_nearest_Mo_site_A": 0.28, "Bader_charge_e": -0.2}, "emptiest_Mo_site_before_it_was_emptied": {"neighbours_A": {"Mo": [2.73, 2.73, 2.73, 2.73, 2.73, 2.73, 2.73, 2.73, 3.15, 3.15, 3.15, 3.15, 3.15, 3.15]}, "next_atom_beyond_those_A": 4.46, "Voronoi_volume_A3": 15.6}, "nearest_atom_to_that_site_now_A": 2.45, "Sn_to_that_A": 2.45, "over_the_lowest_form_eV": {"r²SCAN": 0.0}}, {"form": "B", "Sn": {"neighbours_A": {"Mo": [2.8, 2.8, 2.8, 2.8, 2.8, 2.8, 2.81, 2.81, 3.12, 3.12, 3.12, 3.13, 3.15, 3.15]}, "next_atom_beyond_those_A": 4.45, "Voronoi_volume_A3": 16.5, "from_the_nearest_Mo_site_A": 0.02, "Bader_charge_e": -0.22}, "emptiest_Mo_site_before_it_was_emptied": {"neighbours_A": {"Mo": [2.73, 2.73, 2.73, 2.73, 2.73, 2.73, 2.73, 2.73, 3.15, 3.15, 3.15, 3.15, 3.15, 3.15]}, "next_atom_beyond_those_A": 4.46, "Voronoi_volume_A3": 15.6}, "nearest_atom_to_that_site_now_A": 2.68, "Sn_to_that_A": 4.43, "over_the_lowest_form_eV": {"r²SCAN": 0.63}}], "lowest_form_over_the_lowest_state_of_Sn_here_eV": {"r²SCAN": 2.4, "PBEsol": 2.34, "RPBE": 2.13}, "main_hops": [{"hop": 1, "between_forms": ["A", "A"], "atoms_that_move_A": [["Sn", 2.18]], "Sn_at_the_top": {"neighbours_A": {"Mo": [2.72, 2.72, 2.72, 2.72, 2.72, 2.72]}, "next_atom_beyond_those_A": 3.41, "Voronoi_volume_A3": 20.2, "Bader_charge_e": -0.08}, "top_over_its_two_ends_eV": {"r²SCAN": [0.61, 0.61]}, "top_over_the_lowest_form_eV": {"r²SCAN": 0.61}}, {"hop": 2, "between_forms": ["A", "B"], "atoms_that_move_A": [["Mo", 2.67]], "Mo_at_the_top": {"neighbours_A": {"Mo": [2.63, 2.67, 2.67, 2.7, 2.7, 2.78, 3.18, 3.18], "Sn": [3.08]}, "next_atom_beyond_those_A": 3.58, "Voronoi_volume_A3": 19.2, "Bader_charge_e": 0.11}, "top_over_its_two_ends_eV": {"r²SCAN": [1.75, 1.12]}, "top_over_the_lowest_form_eV": {"r²SCAN": 1.75}}], "lowest_route_in_any_direction": {"hops_in_a_repeat": 7, "repeat_A": 2.74, "highest_hop": 2, "migration_barrier_eV": {"r²SCAN": 1.75, "PBEsol": 1.65, "RPBE": 1.58}}}, {"defect": "Sn as an interstitial, or on a site beside an interstitial Mo atom", "not_calculated": "The learned potential put this defect's forms, and any routes that it found, over 1 eV above another's."}], "at_the_boundary": [{"defect": "Sn on a site", "searched": {"PET-MAD": {"starts": 20, "forms": 4}, "r²SCAN": {"forms": 3}}, "forms": [{"form": "A", "Sn": {"height_A": 0.0, "neighbours_A": {"Mo": [2.8, 2.8, 2.81, 2.84, 2.84, 2.84, 2.84, 2.84, 3.13, 3.13, 3.13, 3.13, 3.23, 3.24]}, "next_atom_beyond_those_A": 4.44, "Voronoi_volume_A3": 17.0, "from_the_nearest_Mo_site_A": 0.07, "Bader_charge_e": -0.24}, "over_the_lowest_form_eV": {"r²SCAN": 0.0}}, {"form": "B", "Sn": {"height_A": 1.33, "neighbours_A": {"Mo": [2.74, 2.78, 2.78, 2.8, 2.8, 2.84, 2.85, 2.85, 3.11, 3.12, 3.12, 3.15, 3.15]}, "next_atom_beyond_those_A": 3.78, "Voronoi_volume_A3": 16.8, "from_the_nearest_Mo_site_A": 0.07, "Bader_charge_e": -0.25}, "over_the_lowest_form_eV": {"r²SCAN": 0.02}}], "lowest_form_over_the_lowest_state_of_Sn_here_eV": {"r²SCAN": 0.0, "PBEsol": 0.0, "RPBE": 0.0}}, {"defect": "Sn in place of Mo, with one Mo vacancy", "searched": {"PET-MAD": {"starts": 111, "forms": 85, "paths": 200}, "r²SCAN": {"forms": 11, "paths": 9, "further_tops_looked_at": 2}}, "forms": [{"form": "A", "Sn": {"height_A": 1.28, "neighbours_A": {"Mo": [2.72, 2.72, 2.72, 2.91, 2.92, 2.92, 2.97, 2.97, 2.98, 3.2, 3.36, 3.48, 3.48]}, "next_atom_beyond_those_A": 4.04, "Voronoi_volume_A3": 19.1, "from_the_nearest_Mo_site_A": 0.53, "Bader_charge_e": -0.21}, "emptiest_Mo_site_before_it_was_emptied": {"height_A": 1.36, "neighbours_A": {"Mo": [2.69, 2.71, 2.71, 2.72, 2.73, 2.73, 2.77, 2.77, 3.13, 3.14, 3.14, 3.17, 3.17]}, "next_atom_beyond_those_A": 3.85, "Voronoi_volume_A3": 15.9}, "nearest_atom_to_that_site_now_A": 2.21, "Sn_to_that_A": 2.21, "over_the_lowest_form_eV": {"r²SCAN": 0.0}}, {"form": "B", "Sn": {"height_A": 1.34, "neighbours_A": {"Mo": [2.73, 2.74, 2.78, 2.79, 2.87, 2.87, 2.98, 2.99, 3.03, 3.26, 3.31, 3.32]}, "next_atom_beyond_those_A": 3.59, "Voronoi_volume_A3": 19.0, "from_the_nearest_Mo_site_A": 0.26, "Bader_charge_e": -0.2}, "emptiest_Mo_site_before_it_was_emptied": {"height_A": 1.36, "neighbours_A": {"Mo": [2.69, 2.71, 2.71, 2.72, 2.73, 2.73, 2.77, 2.77, 3.13, 3.14, 3.14, 3.17, 3.17]}, "next_atom_beyond_those_A": 3.85, "Voronoi_volume_A3": 15.9}, "nearest_atom_to_that_site_now_A": 2.47, "Sn_to_that_A": 2.47, "over_the_lowest_form_eV": {"r²SCAN": 0.0}}, {"form": "C", "Sn": {"height_A": 0.92, "neighbours_A": {"Mo": [2.76, 2.76, 2.81, 2.88, 2.93, 2.93, 2.99, 2.99, 3.11, 3.33, 3.34, 3.4]}, "next_atom_beyond_those_A": 3.48, "Voronoi_volume_A3": 19.8, "from_the_nearest_Mo_site_A": 0.44, "Bader_charge_e": -0.17}, "emptiest_Mo_site_before_it_was_emptied": {"height_A": 1.36, "neighbours_A": {"Mo": [2.69, 2.71, 2.71, 2.72, 2.73, 2.73, 2.77, 2.77, 3.13, 3.14, 3.14, 3.17, 3.17]}, "next_atom_beyond_those_A": 3.85, "Voronoi_volume_A3": 15.9}, "nearest_atom_to_that_site_now_A": 2.28, "Sn_to_that_A": 2.28, "over_the_lowest_form_eV": {"r²SCAN": 0.08}}, {"form": "D", "Sn": {"height_A": 2.46, "neighbours_A": {"Mo": [2.76, 2.76, 2.77, 2.85, 2.87, 2.87, 2.97, 3.01, 3.02, 3.02, 3.27, 3.29, 3.31]}, "next_atom_beyond_those_A": 4.18, "Voronoi_volume_A3": 18.7, "from_the_nearest_Mo_site_A": 0.28, "Bader_charge_e": -0.22}, "emptiest_Mo_site_before_it_was_emptied": {"height_A": 1.36, "neighbours_A": {"Mo": [2.69, 2.71, 2.71, 2.72, 2.73, 2.73, 2.77, 2.77, 3.13, 3.14, 3.14, 3.17, 3.17]}, "next_atom_beyond_those_A": 3.85, "Voronoi_volume_A3": 15.9}, "nearest_atom_to_that_site_now_A": 2.43, "Sn_to_that_A": 2.43, "over_the_lowest_form_eV": {"r²SCAN": 0.2}}, {"form": "E", "Sn": {"height_A": 1.47, "neighbours_A": {"Mo": [2.75, 2.75, 2.8, 2.84, 2.88, 2.91, 2.94, 2.95, 2.99, 3.09, 3.29, 3.37]}, "next_atom_beyond_those_A": 3.79, "Voronoi_volume_A3": 19.0, "from_the_nearest_Mo_site_A": 0.34, "Bader_charge_e": -0.23}, "emptiest_Mo_site_before_it_was_emptied": {"height_A": 2.61, "neighbours_A": {"Mo": [2.71, 2.71, 2.72, 2.73, 2.73, 2.73, 2.73, 2.76, 3.14, 3.14, 3.14, 3.14, 3.15, 3.19]}, "next_atom_beyond_those_A": 4.44, "Voronoi_volume_A3": 15.6}, "nearest_atom_to_that_site_now_A": 2.38, "Sn_to_that_A": 2.38, "over_the_lowest_form_eV": {"r²SCAN": 0.26}}, {"form": "F", "Sn": {"height_A": 1.3, "neighbours_A": {"Mo": [2.73, 2.79, 2.79, 2.8, 2.81, 2.84, 2.85, 2.85, 3.12, 3.12, 3.12, 3.14, 3.14]}, "next_atom_beyond_those_A": 3.74, "Voronoi_volume_A3": 16.8, "from_the_nearest_Mo_site_A": 0.08, "Bader_charge_e": -0.28}, "emptiest_Mo_site_before_it_was_emptied": {"height_A": 1.36, "neighbours_A": {"Mo": [2.69, 2.71, 2.71, 2.72, 2.73, 2.73, 2.77, 2.77, 3.13, 3.14, 3.14, 3.17, 3.17]}, "next_atom_beyond_those_A": 3.85, "Voronoi_volume_A3": 15.9}, "nearest_atom_to_that_site_now_A": 2.55, "Sn_to_that_A": 3.85, "over_the_lowest_form_eV": {"r²SCAN": 0.63}}, {"form": "G", "Sn": {"height_A": 2.6, "neighbours_A": {"Mo": [2.74, 2.74, 2.76, 2.87, 2.88, 2.88, 3.0, 3.0, 3.01, 3.03, 3.27, 3.28, 3.3]}, "next_atom_beyond_those_A": 4.21, "Voronoi_volume_A3": 18.6, "from_the_nearest_Mo_site_A": 0.26, "Bader_charge_e": -0.2}, "emptiest_Mo_site_before_it_was_emptied": {"height_A": 2.61, "neighbours_A": {"Mo": [2.71, 2.71, 2.72, 2.73, 2.73, 2.73, 2.73, 2.76, 3.14, 3.14, 3.14, 3.14, 3.15, 3.19]}, "next_atom_beyond_those_A": 4.44, "Voronoi_volume_A3": 15.6}, "nearest_atom_to_that_site_now_A": 2.46, "Sn_to_that_A": 2.46, "over_the_lowest_form_eV": {"r²SCAN": 0.67}}, {"form": "H", "Sn": {"height_A": 2.58, "neighbours_A": {"Mo": [2.78, 2.79, 2.81, 2.81, 2.81, 2.81, 2.82, 2.82, 3.09, 3.12, 3.12, 3.13, 3.16, 3.16]}, "next_atom_beyond_those_A": 4.44, "Voronoi_volume_A3": 16.6, "from_the_nearest_Mo_site_A": 0.05, "Bader_charge_e": -0.21}, "emptiest_Mo_site_before_it_was_emptied": {"height_A": 1.36, "neighbours_A": {"Mo": [2.69, 2.71, 2.71, 2.72, 2.73, 2.73, 2.77, 2.77, 3.13, 3.14, 3.14, 3.17, 3.17]}, "next_atom_beyond_those_A": 3.85, "Voronoi_volume_A3": 15.9}, "nearest_atom_to_that_site_now_A": 2.58, "Sn_to_that_A": 4.4, "over_the_lowest_form_eV": {"r²SCAN": 0.86}}], "lowest_form_over_the_lowest_state_of_Sn_here_eV": {"r²SCAN": 2.12, "PBEsol": 2.11, "RPBE": 1.89}, "main_hops": [{"hop": 1, "between_forms": ["A", "B"], "atoms_that_move_A": [["Sn", 1.95]], "Sn_at_the_top": {"height_A": 1.25, "neighbours_A": {"Mo": [2.71, 2.71, 2.73, 2.77, 2.77, 2.83, 2.99]}, "next_atom_beyond_those_A": 3.29, "Voronoi_volume_A3": 20.0, "Bader_charge_e": -0.16}, "top_over_its_two_ends_eV": {"r²SCAN": [0.2, 0.2]}, "top_over_the_lowest_form_eV": {"r²SCAN": 0.2}}, {"hop": 2, "between_forms": ["D", "E"], "atoms_that_move_A": [["Sn", 2.1]], "Sn_at_the_top": {"height_A": 1.94, "neighbours_A": {"Mo": [2.72, 2.73, 2.73, 2.73, 2.75, 2.75]}, "next_atom_beyond_those_A": 3.34, "Voronoi_volume_A3": 20.2, "Bader_charge_e": -0.13}, "top_over_its_two_ends_eV": {"r²SCAN": [0.54, 0.47]}, "top_over_the_lowest_form_eV": {"r²SCAN": 0.74}}, {"hop": 3, "between_forms": ["F", "B"], "atoms_that_move_A": [["Mo", 2.44]], "Mo_at_the_top": {"height_A": 0.16, "neighbours_A": {"Mo": [2.57, 2.57]}, "next_atom_beyond_those_A": 2.83, "Voronoi_volume_A3": 19.9, "Bader_charge_e": 0.15}, "top_over_its_two_ends_eV": {"r²SCAN": [0.95, 1.58]}, "top_over_the_lowest_form_eV": {"r²SCAN": 1.58}}, {"hop": 4, "between_forms": ["G", "H"], "atoms_that_move_A": [["Mo", 2.63]], "Mo_at_the_top": {"height_A": 2.09, "neighbours_A": {"Mo": [2.62, 2.69, 2.7, 2.71, 2.72, 2.74]}, "next_atom_beyond_those_A": 3.1, "Voronoi_volume_A3": 18.9, "Bader_charge_e": 0.09}, "top_over_its_two_ends_eV": {"r²SCAN": [1.18, 0.98]}, "top_over_the_lowest_form_eV": {"r²SCAN": 1.84}}], "lowest_route_along_[1-10]": {"hops_in_a_repeat": 12, "repeat_A": {"[1-10]": 4.46, "[11-1]": 0.0}, "highest_hop": 4, "migration_barrier_eV": {"r²SCAN": 1.84, "PBEsol": 1.75, "RPBE": 1.68}}, "lowest_route_along_[11-1]": {"hops_in_a_repeat": 5, "repeat_A": {"[1-10]": 0.0, "[11-1]": 2.73}, "highest_hop": 3, "migration_barrier_eV": {"r²SCAN": 1.58, "PBEsol": 1.46, "RPBE": 1.42}}}, {"defect": "Sn as an interstitial, or on a site beside an interstitial Mo atom", "not_calculated": "The learned potential put this defect's forms, and any routes that it found, over 1 eV above another's."}], "result": {"in the perfect crystal": {"carried_in_r²SCAN_by": "Sn in place of Mo, with one Mo vacancy", "activation_energy_eV": {"r²SCAN": 4.16, "PBEsol": 3.99, "RPBE": 3.71}}, "along [1-10]": {"carried_in_r²SCAN_by": "Sn in place of Mo, with one Mo vacancy", "activation_energy_eV": {"r²SCAN": 3.96, "PBEsol": 3.85, "RPBE": 3.57}}, "along [11-1]": {"carried_in_r²SCAN_by": "Sn in place of Mo, with one Mo vacancy", "activation_energy_eV": {"r²SCAN": 3.69, "PBEsol": 3.56, "RPBE": 3.31}}, "segregation_energy_eV_negative_if_bound": {"r²SCAN": -0.26, "PBEsol": -0.24, "RPBE": -0.25}, "easiest_top_over_the_lowest_state_in_the_perfect_crystal_eV": {"r²SCAN": 3.43, "PBEsol": 3.33, "RPBE": 3.07}, "easiest_direction_less_the_perfect_crystal_eV": {"r²SCAN": -0.46, "PBEsol": -0.43, "RPBE": -0.4}, "agreement": "The methods agree on the sign. In r²SCAN, PBEsol and RPBE the activation energy is lower along the boundary. They span 0.06 eV, or 13% of the largest.", "with_the_segregation_energy_counted": {"about": "That difference plus the segregation energy is the change in the activation energy of the flux of Sn, while it's dilute and in equilibrium with the perfect crystal. A strongly bound one soon fills its sites, and then gains less.", "easiest_direction_less_the_perfect_crystal_eV": {"r²SCAN": -0.72, "PBEsol": -0.66, "RPBE": -0.64}, "agreement": "The methods agree on the sign. In r²SCAN, PBEsol and RPBE that flux has a lower activation energy along the boundary. They span 0.08 eV, or 11% of the largest."}, "log10_rates": {"about": "The common logarithm of (kT/h) exp(−E/kT), per second, with that activation energy as E. The prefactor is assumed, and entropies and correlation are left out, so it may be off by a few powers of ten.", "at_100_C": {"easiest direction": {"r²SCAN": -36.9, "PBEsol": -35.2, "RPBE": -31.8, "spread": 5.1}, "perfect crystal": {"r²SCAN": -43.3, "PBEsol": -41.0, "RPBE": -37.2, "spread": 6.1}}, "at_400_C": {"easiest direction": {"r²SCAN": -14.5, "PBEsol": -13.5, "RPBE": -11.6, "spread": 2.9}, "perfect crystal": {"r²SCAN": -18.0, "PBEsol": -16.7, "RPBE": -14.6, "spread": 3.4}}}}, "structures": {"of": "Sn in place of Mo, with one Mo vacancy, at the boundary, relaxed in r²SCAN", "cell_A": [[8.9117, 0.0, 0.0], [4.4559, 8.186, 0.0], [0.0, 0.0, 25.8702]], "boundary_at_z_A": 12.94, "symbols": "Mo Mo Mo Mo Mo Mo Mo Mo Mo Mo Mo Mo Mo Mo Mo Mo Mo Mo Mo Mo Mo Mo Mo Mo Mo Mo Mo Mo Mo Mo Mo Mo Mo Mo Mo Mo Mo Mo Mo Mo Mo Mo Mo Mo Mo Mo Mo Mo Mo Mo Mo Mo Mo Mo Mo Mo Mo Mo Mo Mo Mo Mo Mo Mo Mo Mo Mo Mo Mo Mo Mo Mo Mo Mo Mo Mo Mo Mo Mo Mo Mo Mo Mo Mo Mo Mo Mo Mo Mo Mo Mo Mo Mo Mo Mo Mo Mo Mo Mo Mo Mo Mo Mo Mo Mo Mo Mo Mo Mo Mo Mo Mo Mo Mo Mo Mo Mo Mo Sn", "lowest_form_A": [[2.23, 0.47, 0.0], [0.0, 2.27, 1.36], [0.0, 2.27, 24.51], [6.68, 0.47, 0.0], [4.46, 2.27, 1.36], [4.46, 2.27, 24.51], [6.68, 3.2, 0.0], [4.46, 5.0, 1.36], [4.46, 5.0, 24.51], [6.68, 5.92, 0.0], [4.46, 7.73, 1.36], [4.46, 7.73, 24.51], [11.14, 3.2, 0.0], [8.91, 5.0, 1.36], [8.91, 5.0, 24.51], [11.14, 5.92, 0.0], [8.91, 7.73, 1.36], [8.91, 7.73, 24.51], [2.23, 1.38, 2.61], [-0.0, 0.45, 3.9], [2.22, 2.28, 5.19], [-0.0, 1.38, 6.48], [2.24, 0.46, 7.75], [-0.0, 2.28, 9.05], [2.31, 1.39, 10.28], [2.26, 2.28, 12.96], [-0.01, 0.42, 14.31], [2.22, 1.36, 15.55], [-0.0, 2.27, 16.8], [2.22, 0.45, 18.11], [-0.0, 1.36, 19.4], [2.22, 2.27, 20.69], [-0.0, 0.44, 21.97], [2.23, 1.37, 23.26], [6.68, 1.38, 2.61], [4.45, 0.45, 3.9], [6.68, 2.28, 5.19], [4.45, 1.37, 6.47], [6.67, 0.46, 7.75], [4.45, 2.29, 9.03], [6.59, 1.39, 10.28], [4.45, 0.42, 11.58], [6.64, 2.28, 12.96], [4.45, 0.45, 14.3], [6.68, 1.36, 15.55], [4.45, 2.27, 16.83], [6.68, 0.45, 18.11], [4.45, 1.36, 19.4], [6.68, 2.27, 20.69], [4.45, 0.44, 21.97], [6.68, 1.37, 23.26], [6.68, 4.1, 2.62], [4.45, 3.18, 3.9], [6.68, 5.01, 5.18], [4.45, 4.1, 6.49], [6.68, 3.21, 7.76], [4.45, 5.01, 9.06], [6.68, 4.09, 10.34], [4.45, 3.25, 11.58], [6.67, 5.0, 12.92], [4.45, 3.17, 14.29], [6.7, 4.08, 15.55], [4.45, 4.99, 16.82], [6.68, 3.18, 18.11], [4.45, 4.09, 19.4], [6.68, 5.0, 20.69], [4.45, 3.17, 21.97], [6.68, 4.1, 23.26], [6.68, 6.83, 2.61], [4.45, 5.9, 3.9], [6.68, 7.74, 5.19], [4.45, 6.83, 6.49], [6.69, 5.92, 7.76], [4.45, 7.74, 9.04], [6.65, 6.82, 10.34], [4.45, 5.96, 11.58], [6.69, 7.7, 12.95], [4.45, 5.88, 14.31], [6.68, 6.81, 15.54], [4.45, 7.72, 16.83], [6.68, 5.91, 18.11], [4.45, 6.82, 19.4], [6.68, 7.72, 20.69], [4.45, 5.9, 21.97], [6.68, 6.83, 23.26], [11.14, 4.1, 2.62], [8.91, 3.18, 3.91], [11.14, 5.01, 5.18], [8.91, 4.1, 6.48], [11.14, 3.21, 7.76], [8.91, 5.0, 9.1], [11.13, 4.09, 10.34], [11.14, 5.0, 12.92], [8.91, 3.2, 14.17], [11.12, 4.08, 15.55], [8.91, 5.0, 16.8], [11.13, 3.18, 18.11], [8.91, 4.08, 19.39], [11.14, 5.0, 20.69], [8.91, 3.17, 21.97], [11.14, 4.1, 23.26], [11.14, 6.83, 2.61], [8.91, 5.91, 3.9], [11.14, 7.74, 5.19], [8.91, 6.82, 6.48], [11.13, 5.92, 7.76], [8.91, 7.73, 9.04], [11.16, 6.82, 10.34], [8.91, 5.88, 11.57], [11.12, 7.71, 12.95], [8.91, 5.92, 14.28], [11.13, 6.81, 15.54], [8.91, 7.74, 16.83], [11.13, 5.91, 18.11], [8.91, 6.81, 19.4], [11.14, 7.72, 20.69], [8.91, 5.9, 21.97], [11.14, 6.83, 23.26], [-0.0, 0.98, 11.65]], "top_of_the_easiest_route_A": [[2.23, 0.47, 0.0], [0.0, 2.27, 1.36], [0.0, 2.27, 24.51], [6.68, 0.47, 0.0], [4.46, 2.27, 1.36], [4.46, 2.27, 24.51], [6.68, 3.2, 0.0], [4.46, 5.0, 1.36], [4.46, 5.0, 24.51], [6.68, 5.92, 0.0], [4.46, 7.73, 1.36], [4.46, 7.73, 24.51], [11.14, 3.2, 0.0], [8.91, 5.0, 1.36], [8.91, 5.0, 24.51], [11.14, 5.92, 0.0], [8.91, 7.73, 1.36], [8.91, 7.73, 24.51], [2.22, 1.38, 2.62], [-0.0, 0.46, 3.91], [2.23, 2.3, 5.19], [-0.0, 1.4, 6.47], [2.24, 0.49, 7.75], [-0.0, 2.32, 9.07], [2.28, 1.42, 10.3], [2.22, 2.22, 12.95], [-0.0, 0.4, 14.35], [2.23, 1.32, 15.56], [-0.0, 2.26, 16.83], [2.22, 0.43, 18.11], [-0.0, 1.33, 19.39], [2.23, 2.26, 20.69], [-0.0, 0.44, 21.97], [2.23, 1.36, 23.26], [6.68, 1.38, 2.62], [4.45, 0.46, 3.9], [6.68, 2.3, 5.19], [4.45, 1.39, 6.49], [6.67, 0.49, 7.76], [4.45, 2.33, 9.04], [6.63, 1.42, 10.3], [4.45, 0.52, 11.56], [6.68, 2.22, 12.95], [4.45, 0.4, 14.3], [6.67, 1.32, 15.56], [4.45, 2.24, 16.82], [6.68, 0.43, 18.11], [4.45, 1.34, 19.39], [6.68, 2.26, 20.69], [4.45, 0.43, 21.97], [6.68, 1.36, 23.26], [6.68, 4.11, 2.61], [4.45, 3.19, 3.9], [6.68, 5.02, 5.19], [4.45, 4.13, 6.49], [6.69, 3.23, 7.77], [4.45, 5.04, 9.08], [6.63, 4.15, 10.36], [4.45, 3.25, 11.61], [6.74, 4.88, 12.97], [4.45, 3.18, 14.29], [6.65, 4.06, 15.55], [4.45, 4.97, 16.82], [6.68, 3.16, 18.11], [4.45, 4.08, 19.39], [6.68, 4.98, 20.69], [4.45, 3.16, 21.97], [6.68, 4.09, 23.26], [6.68, 6.84, 2.61], [4.45, 5.91, 3.9], [6.68, 7.75, 5.19], [4.45, 6.85, 6.47], [6.69, 5.95, 7.78], [4.45, 7.74, 8.98], [6.64, 6.84, 10.38], [4.45, 6.04, 12.77], [6.76, 7.66, 12.98], [6.65, 6.75, 15.52], [4.45, 7.68, 16.81], [6.68, 5.89, 18.1], [4.46, 6.8, 19.4], [6.68, 7.71, 20.69], [4.45, 5.89, 21.96], [6.68, 6.82, 23.26], [11.14, 4.11, 2.61], [8.91, 3.19, 3.9], [11.14, 5.02, 5.19], [8.91, 4.11, 6.49], [11.13, 3.23, 7.77], [8.91, 5.07, 9.07], [11.18, 4.14, 10.36], [8.91, 3.31, 11.57], [11.08, 4.88, 12.97], [8.91, 3.13, 14.31], [11.16, 4.06, 15.55], [8.91, 4.97, 16.83], [11.14, 3.16, 18.11], [8.91, 4.07, 19.4], [11.14, 4.98, 20.69], [8.91, 3.16, 21.97], [11.14, 4.09, 23.26], [11.14, 6.84, 2.62], [8.91, 5.92, 3.91], [11.14, 7.75, 5.19], [8.91, 6.84, 6.48], [11.13, 5.95, 7.78], [8.91, 7.76, 9.05], [11.18, 6.84, 10.38], [8.91, 5.96, 11.57], [11.06, 7.66, 12.98], [8.91, 5.86, 14.32], [11.17, 6.75, 15.52], [8.91, 7.7, 16.82], [11.14, 5.89, 18.1], [8.91, 6.8, 19.39], [11.14, 7.71, 20.69], [8.91, 5.89, 21.97], [11.14, 6.82, 23.26], [-0.0, 0.46, 11.6]]}, "run_times": ["search for forms and paths on the learned potential PET-MAD, 12 runs (119 to 129 atoms): 3 to 3,852 s each on 8 vCPUs (AMD EPYC, Intel Xeon).", "search for forms and paths on the learned potential PET-MAD, 2 runs (119 to 121 atoms): 724 to 5,444 s each on 16 vCPUs (AMD EPYC).", "force constants on the learned potential PET-MAD, from which DFT's optimiser starts, 8 runs (119 to 120 atoms): 29 to 124 s each on 8 vCPUs (AMD EPYC, Intel Xeon).", "r²SCAN relaxations of forms, paths and saddles in the DFT code, 9 runs (119 to 120 atoms): 15 to 147 s each on one H100.", "r²SCAN single point, with a search for lower electronic states, in the DFT code, 19 runs (119 to 128 atoms): 33 to 54 s each on one H100.", "PBEsol stresses of the perfect crystal, for its lattice, in the DFT code (1 atoms): 5 s on 16 vCPUs (AMD EPYC).", "PBEsol single point, with a search for lower electronic states, in the DFT code, 9 runs (119 to 128 atoms): 19 to 24 s each on one H100.", "RPBE stresses of the perfect crystal, for its lattice, in the DFT code (1 atoms): 4 s on 16 vCPUs (AMD EPYC).", "RPBE single point, with a search for lower electronic states, in the DFT code, 9 runs (119 to 128 atoms): 15 to 34 s each on one H100.", "r²SCAN single point, with a search for lower electronic states, in the DFT code (120 atoms): 39 s on one H200.", "PBEsol single point, with a search for lower electronic states, in the DFT code (120 atoms): 22 s on one H200.", "RPBE single point, with a search for lower electronic states, in the DFT code (120 atoms): 23 s on one H200.", "r²SCAN relaxations of forms, paths and saddles in the DFT code, 5 runs (127 to 128 atoms): 363 to 1,243 s each on 8 vCPUs (AMD EPYC 9755).", "r²SCAN single point, with a search for lower electronic states, in the DFT code (128 atoms): 265 s on 16 vCPUs (AMD EPYC).", "PBEsol single point, with a search for lower electronic states, in the DFT code (128 atoms): 143 s on 16 vCPUs (AMD EPYC).", "RPBE single point, with a search for lower electronic states, in the DFT code (128 atoms): 108 s on 16 vCPUs (AMD EPYC)."]}